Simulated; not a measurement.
{"series": "The size of Ta on a site of In in crystals with a gap, at the charge +2", "what_changes": "the host", "about": "These values are gathered from the members' own records, and the series may have further members that aren't given here. A pair of members is compared in the methods that have both. The methods disagree on it if two put it in opposite orders, each by more than any stated margin, and it's otherwise too close to tell if one is within that margin. Signs are counted likewise. A percentage is null where the mean size is within the margin. Agreement between methods doesn't show that they're right.", "quantities": [{"quantity": "the relaxation volume with the Fermi level tied to the conduction band's edge, in Å³", "methods_and_checks": ["Plane-wave PAW DFT, from supercells' stresses, with each method on its own lattice. Against measurements, and as a share of their mean size, HSE06 missed the volumes of 12 dopants in Si, Ge, GaAs and diamond by 20% on average, the pressure shifts of 16 levels in Si, Ge, GaAs and InP by 19%, and the traceless dipoles of 6 defects in Si and diamond by 26%, with every clear sign right. Most of those levels' shifts are largely the band's own. No other host was checked, and so no oxide or nitride."], "members": [{"member": "bixbyite In2O3", "HSE06": 10.0, "DD-r²SCAN": 9.7, "r²SCAN": 9.2}, {"member": "zinc-blende InP", "HSE06": 29.0, "DD-r²SCAN": 28.7, "r²SCAN": 28.0}], "agreement": {"margin": 0.7, "all methods": {"on_each_member's_sign": {"agree": 2, "disagree": 0}, "on_each_pair's_order": {"agree": 1, "disagree": 0}}, "DD-r²SCAN against HSE06": {"on_each_member's_sign": {"agree": 2, "disagree": 0}, "on_each_pair's_order": {"agree": 1, "disagree": 0}, "mean_difference": -0.3, "mean_absolute_difference_as_percent_of_the_mean_size": 1.5, "mean_absolute_difference_in_changes_between_members_as_percent_of_their_mean_size": 0.0}, "r²SCAN against HSE06": {"on_each_member's_sign": {"agree": 2, "disagree": 0}, "on_each_pair's_order": {"agree": 1, "disagree": 0}, "mean_difference": -0.9, "mean_absolute_difference_as_percent_of_the_mean_size": 4.6, "mean_absolute_difference_in_changes_between_members_as_percent_of_their_mean_size": 1.1}}}]}